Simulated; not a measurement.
{"formula": "VPd3Pt4", "space_group": "C2/m", "property": "a calculation that gave no result", "of": {"calculation": "a calculation of field gradients", "settings": {"element": "Pt", "spin_orbit": false}}, "method": {"name": "a calculation of field gradients, for the crystal as relaxed in r²SCAN", "program": "dft"}, "caution": "The crystal's structure or ground state is in some doubt; see the notes after the results.", "structure": {"cell": {"a": 8.742, "b": 3.862, "c": 7.81, "beta": 116.5}, "sites": [["V", "2a", 0, 0, 0], ["Pd", "2c", 0, 0, 0.5], ["Pd", "4i", 0.4991, 0, 0.7581], ["Pt", "4i", 0.2482, 0, 0.3697], ["Pt", "4i", 0.2539, 0, 0.8795]], "relaxed_in": "r²SCAN", "starting_structure": "a guess, made by putting other elements into another crystal's structure, and relaxing or resizing it with learned potentials"}, "ground_state": {"method": "r²SCAN", "program": "dft", "energy_above_hull_meV_per_atom": 1, "magnetic_order": "antiferromagnetic", "kind_of_order_is_decided_in_this_method": false}, "notes_on_the_results": {"notes": ["The electrons settled in another state when they were calculated again.", "The remaining notes are on the crystal's structure and ground state.", "The magnetic order is undecided, since the lowest states are too close to rank with confidence. DFT often gives a metal weak moments that the real one lacks, so this one's may not be real."]}, "run_times": {"this_calculation": ["r²SCAN single point with electric field gradients (16 atoms, 384 k-points, spin-polarised, 800 eV cutoff): 9.0 min on 16 vCPUs (AMD EPYC)."]}}